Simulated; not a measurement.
{"series": "Guests on sites of Te at the coherent twin boundary on (1 1 1) in zinc-blende CdTe", "what_changes": "the guest", "about": "These values are gathered from the members' own records, and the series may have further members that aren't given here. A pair of members is compared in the methods that have both. The methods disagree on it if two put it in opposite orders, each by more than any stated margin, and it's otherwise too close to tell if one is within that margin. Signs are counted likewise. A percentage is null where the mean size is within the margin. Agreement between methods doesn't show that they're right.", "quantities": [{"quantity": "the segregation energy on the site nearest the fault's middle, in eV", "methods_and_checks": [{"for": ["a vacancy of Te, neutral", "O on a site of Te, neutral", "S on a site of Te, neutral", "Se on a site of Te, neutral"], "about": "Each energy is against a site far from the fault, and is negative where the fault binds the guest. r²SCAN relaxed a member in the DFT code, with plane waves and PAW, and any other functional is a single point on that structure, scaled to its own volume but for HSE06 and TASK. No segregation energy has been checked against a measurement."}, {"for": ["N on a site of Te, at a charge of −1", "P on a site of Te, at a charge of −1", "As on a site of Te, at a charge of −1", "Sb on a site of Te, at a charge of −1"], "about": "Each energy is against a site far from the fault, and is negative where the fault binds the guest. The fault is polar: in r²SCAN an electron's potential energy steps by +0.008 eV across it, as the height rises towards the cation face. So a negative guest lies 0.008 eV higher anywhere above the fault, until free carriers screen the step. Its energies are shifted to count from the crystal on the other side, with the repeated cell's own field taken out. Every method takes r²SCAN's step, so they agree more than they otherwise would. r²SCAN relaxed a member in the DFT code, with plane waves and PAW, and any other functional is a single point on that structure, scaled to its own volume but for HSE06 and TASK. No segregation energy has been checked against a measurement."}, {"for": ["F on a site of Te, at a charge of +1", "Cl on a site of Te, at a charge of +1", "Br on a site of Te, at a charge of +1", "I on a site of Te, at a charge of +1"], "about": "Each energy is against a site far from the fault, and is negative where the fault binds the guest. The fault is polar: in r²SCAN an electron's potential energy steps by +0.008 eV across it, as the height rises towards the cation face. So a positive guest lies 0.008 eV higher anywhere below the fault, until free carriers screen the step. Its energies are shifted to count from the crystal on the other side, with the repeated cell's own field taken out. Every method takes r²SCAN's step, so they agree more than they otherwise would. r²SCAN relaxed a member in the DFT code, with plane waves and PAW, and any other functional is a single point on that structure, scaled to its own volume but for HSE06 and TASK. No segregation energy has been checked against a measurement."}], "members": [{"member": "a vacancy of Te, neutral", "note": "Every method takes the structures that r²SCAN prefers. At one or more sites, PBEsol prefers another form or spin, so from its own lowest structures its energies would differ. In these narrow cells the rebonded form of such a vacancy differs by up to 0.06 eV in r²SCAN between directions that are alike in the perfect crystal. By an estimate that shifts a site's energy by up to about 0.025 eV, which can be over 100% of it.", "r2SCAN": -0.006, "HSE06": -0.006}, {"member": "N on a site of Te, at a charge of −1", "r2SCAN": 0.018, "HSE06": 0.012, "PBEsol": 0.017}, {"member": "O on a site of Te, neutral", "r2SCAN": -0.012, "HSE06": -0.018, "PBEsol": -0.015}, {"member": "F on a site of Te, at a charge of +1", "r2SCAN": -0.016, "HSE06": -0.013, "PBEsol": -0.019}, {"member": "P on a site of Te, at a charge of −1", "r2SCAN": 0.019, "HSE06": 0.016, "PBEsol": 0.019}, {"member": "S on a site of Te, neutral", "r2SCAN": -0.003, "HSE06": -0.005, "PBEsol": -0.003}, {"member": "Cl on a site of Te, at a charge of +1", "r2SCAN": -0.013, "HSE06": -0.012, "PBEsol": -0.015}, {"member": "As on a site of Te, at a charge of −1", "r2SCAN": 0.017, "HSE06": 0.015, "PBEsol": 0.017}, {"member": "Se on a site of Te, neutral", "r2SCAN": -0.002, "HSE06": -0.003, "PBEsol": -0.002}, {"member": "Br on a site of Te, at a charge of +1", "r2SCAN": -0.01, "HSE06": -0.009, "PBEsol": -0.012}, {"member": "Sb on a site of Te, at a charge of −1", "r2SCAN": 0.014, "HSE06": 0.013, "PBEsol": 0.014}, {"member": "I on a site of Te, at a charge of +1", "r2SCAN": -0.006, "HSE06": -0.005, "PBEsol": -0.007}]}, {"quantity": "the segregation energy on the next site, 2.4 Å from the fault's middle, in eV", "methods_and_checks": [{"for": ["a vacancy of Te, neutral", "O on a site of Te, neutral", "S on a site of Te, neutral", "Se on a site of Te, neutral"], "about": "Each energy is against a site far from the fault, and is negative where the fault binds the guest. r²SCAN relaxed a member in the DFT code, with plane waves and PAW, and any other functional is a single point on that structure, scaled to its own volume but for HSE06 and TASK. No segregation energy has been checked against a measurement."}, {"for": ["N on a site of Te, at a charge of −1", "P on a site of Te, at a charge of −1", "As on a site of Te, at a charge of −1", "Sb on a site of Te, at a charge of −1"], "about": "Each energy is against a site far from the fault, and is negative where the fault binds the guest. The fault is polar: in r²SCAN an electron's potential energy steps by +0.008 eV across it, as the height rises towards the cation face. So a negative guest lies 0.008 eV higher anywhere above the fault, until free carriers screen the step. Its energies are shifted to count from the crystal on the other side, with the repeated cell's own field taken out. Every method takes r²SCAN's step, so they agree more than they otherwise would. r²SCAN relaxed a member in the DFT code, with plane waves and PAW, and any other functional is a single point on that structure, scaled to its own volume but for HSE06 and TASK. No segregation energy has been checked against a measurement."}, {"for": ["F on a site of Te, at a charge of +1", "Cl on a site of Te, at a charge of +1", "Br on a site of Te, at a charge of +1", "I on a site of Te, at a charge of +1"], "about": "Each energy is against a site far from the fault, and is negative where the fault binds the guest. The fault is polar: in r²SCAN an electron's potential energy steps by +0.008 eV across it, as the height rises towards the cation face. So a positive guest lies 0.008 eV higher anywhere below the fault, until free carriers screen the step. Its energies are shifted to count from the crystal on the other side, with the repeated cell's own field taken out. Every method takes r²SCAN's step, so they agree more than they otherwise would. r²SCAN relaxed a member in the DFT code, with plane waves and PAW, and any other functional is a single point on that structure, scaled to its own volume but for HSE06 and TASK. No segregation energy has been checked against a measurement."}], "members": [{"member": "a vacancy of Te, neutral", "note": "Every method takes the structures that r²SCAN prefers. At one or more sites, PBEsol prefers another form or spin, so from its own lowest structures its energies would differ. In these narrow cells the rebonded form of such a vacancy differs by up to 0.06 eV in r²SCAN between directions that are alike in the perfect crystal. By an estimate that shifts a site's energy by up to about 0.025 eV, which can be over 100% of it.", "r2SCAN": -0.001, "HSE06": -0.002, "PBEsol": 0.0}, {"member": "N on a site of Te, at a charge of −1", "r2SCAN": 0.012, "HSE06": 0.01, "PBEsol": 0.012}, {"member": "O on a site of Te, neutral", "r2SCAN": 0.009, "HSE06": 0.008, "PBEsol": 0.009}, {"member": "F on a site of Te, at a charge of +1", "r2SCAN": 0.007, "HSE06": 0.006, "PBEsol": 0.007}, {"member": "P on a site of Te, at a charge of −1", "r2SCAN": 0.008, "HSE06": 0.007, "PBEsol": 0.009}, {"member": "S on a site of Te, neutral", "r2SCAN": 0.002, "HSE06": 0.002, "PBEsol": 0.003}, {"member": "Cl on a site of Te, at a charge of +1", "r2SCAN": 0.007, "HSE06": 0.008, "PBEsol": 0.008}, {"member": "As on a site of Te, at a charge of −1", "r2SCAN": 0.008, "HSE06": 0.007, "PBEsol": 0.009}, {"member": "Se on a site of Te, neutral", "r2SCAN": 0.001, "HSE06": 0.001, "PBEsol": 0.002}, {"member": "Br on a site of Te, at a charge of +1", "r2SCAN": 0.006, "HSE06": 0.007, "PBEsol": 0.007}, {"member": "Sb on a site of Te, at a charge of −1", "r2SCAN": 0.008, "HSE06": 0.007, "PBEsol": 0.008}, {"member": "I on a site of Te, at a charge of +1", "r2SCAN": 0.004, "HSE06": 0.005, "PBEsol": 0.004}], "agreement": {"margin": 0.01, "all methods": {"on_each_member's_sign": {"agree": 0, "disagree": 0, "too_close_to_tell": 12}, "on_each_pair's_order": {"agree": 1, "disagree": 0, "too_close_to_tell": 65}}, "HSE06 against r2SCAN": {"on_each_member's_sign": {"agree": 0, "disagree": 0, "too_close_to_tell": 12}, "on_each_pair's_order": {"agree": 1, "disagree": 0, "too_close_to_tell": 65}, "mean_difference": -0.000417, "mean_absolute_difference_as_percent_of_the_mean_size": null, "mean_absolute_difference_in_changes_between_members_as_percent_of_their_mean_size": null}, "PBEsol against r2SCAN": {"on_each_member's_sign": {"agree": 1, "disagree": 0, "too_close_to_tell": 11}, "on_each_pair's_order": {"agree": 1, "disagree": 0, "too_close_to_tell": 65}, "mean_difference": 0.000583, "mean_absolute_difference_as_percent_of_the_mean_size": null, "mean_absolute_difference_in_changes_between_members_as_percent_of_their_mean_size": null}}}]}